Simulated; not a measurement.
{"series": "The 180° wall on (100), with the tetragonal pattern reversed and the polar layers in register, moving so that the threefold oxygens pass through the cations' plane, into the next tetrahedron along c, with N in place of O, with a charge of −1, at (0.25, 0.25, 0.25) of the non-polar parent's cell, in a supercell of 192 sites", "what_changes": "the crystal", "about": "These values are gathered from the members' own records, and the series may have further members that aren't given here. A pair of members is compared in the methods that have both. The methods disagree on it if two put it in opposite orders, each by more than any stated margin, and it's otherwise too close to tell if one is within that margin. Signs are counted likewise. A percentage is null where the mean size is within the margin. Agreement between methods doesn't show that they're right.", "quantities": [{"quantity": "the defect's binding energy to the wall, in eV", "methods_and_checks": ["Plane-wave PAW DFT at 0 K in the DFT code. The structures are r²SCAN+rVV10's, and the other methods are single points on those, scaled to their own lattices. No measured binding energy was found. In cells of 1.5 to 2.25 times the area, those of 54 cases in wurtzites changed on average by 7% of their mean size (one more took another form), three in PbTiO₃ by 27% and nine in HfO₂ by 23%."], "members": [{"member": "HfO₂", "r²SCAN+rVV10": -0.007, "r²SCAN": -0.008, "PBEsol": -0.006, "LDA": -0.006, "HSE06": -0.008}, {"member": "Hf₀.₅Zr₀.₅O₂ (ordered, in planes that alternate along c)", "r²SCAN+rVV10": -0.004, "r²SCAN": -0.005, "PBEsol": -0.002, "LDA": -0.002, "HSE06": -0.004}, {"member": "ZrO₂", "r²SCAN+rVV10": -0.009, "r²SCAN": -0.009, "PBEsol": -0.007, "LDA": -0.005, "HSE06": -0.009}], "agreement": {"margin": 0.02, "all methods": {"on_each_member's_sign": {"agree": 0, "disagree": 0, "too_close_to_tell": 3}, "on_each_pair's_order": {"agree": 0, "disagree": 0, "too_close_to_tell": 3}}, "r²SCAN against r²SCAN+rVV10": {"on_each_member's_sign": {"agree": 0, "disagree": 0, "too_close_to_tell": 3}, "on_each_pair's_order": {"agree": 0, "disagree": 0, "too_close_to_tell": 3}, "mean_difference": -0.000667, "mean_absolute_difference_as_percent_of_the_mean_size": null, "mean_absolute_difference_in_changes_between_members_as_percent_of_their_mean_size": null}, "PBEsol against r²SCAN+rVV10": {"on_each_member's_sign": {"agree": 0, "disagree": 0, "too_close_to_tell": 3}, "on_each_pair's_order": {"agree": 0, "disagree": 0, "too_close_to_tell": 3}, "mean_difference": 0.00167, "mean_absolute_difference_as_percent_of_the_mean_size": null, "mean_absolute_difference_in_changes_between_members_as_percent_of_their_mean_size": null}, "LDA against r²SCAN+rVV10": {"on_each_member's_sign": {"agree": 0, "disagree": 0, "too_close_to_tell": 3}, "on_each_pair's_order": {"agree": 0, "disagree": 0, "too_close_to_tell": 3}, "mean_difference": 0.00233, "mean_absolute_difference_as_percent_of_the_mean_size": null, "mean_absolute_difference_in_changes_between_members_as_percent_of_their_mean_size": null}, "HSE06 against r²SCAN+rVV10": {"on_each_member's_sign": {"agree": 0, "disagree": 0, "too_close_to_tell": 3}, "on_each_pair's_order": {"agree": 0, "disagree": 0, "too_close_to_tell": 3}, "mean_difference": -0.000333, "mean_absolute_difference_as_percent_of_the_mean_size": null, "mean_absolute_difference_in_changes_between_members_as_percent_of_their_mean_size": null}}}, {"quantity": "the barrier of the step through the defect, as the mean of its two directions, less the clean wall's, in eV", "methods_and_checks": ["Plane-wave PAW DFT at 0 K in the DFT code. The structures are r²SCAN+rVV10's, and the other methods are single points on those, scaled to their own lattices. These barriers are for a periodic cell, and none has been checked against a measurement. In AlN eight defects' effects on one changed by 100% of their mean size, on average, in a cell of twice the area."], "members": [{"member": "HfO₂", "r²SCAN+rVV10": 0.024, "r²SCAN": 0.025, "PBEsol": 0.021, "LDA": 0.018, "HSE06": 0.024}, {"member": "Hf₀.₅Zr₀.₅O₂ (ordered, in planes that alternate along c)", "r²SCAN+rVV10": -0.013, "r²SCAN": -0.011, "PBEsol": -0.01, "LDA": -0.018, "HSE06": 0.0}, {"member": "ZrO₂", "r²SCAN+rVV10": 0.029, "r²SCAN": 0.032, "PBEsol": 0.028, "LDA": 0.025, "HSE06": 0.034}], "agreement": {"margin": 0.02, "all methods": {"on_each_member's_sign": {"agree": 1, "disagree": 0, "too_close_to_tell": 2}, "on_each_pair's_order": {"agree": 2, "disagree": 0, "too_close_to_tell": 1}}, "r²SCAN against r²SCAN+rVV10": {"on_each_member's_sign": {"agree": 2, "disagree": 0, "too_close_to_tell": 1}, "on_each_pair's_order": {"agree": 2, "disagree": 0, "too_close_to_tell": 1}, "mean_difference": 0.002, "mean_absolute_difference_as_percent_of_the_mean_size": 9.1, "mean_absolute_difference_in_changes_between_members_as_percent_of_their_mean_size": 4.8}, "PBEsol against r²SCAN+rVV10": {"on_each_member's_sign": {"agree": 2, "disagree": 0, "too_close_to_tell": 1}, "on_each_pair's_order": {"agree": 2, "disagree": 0, "too_close_to_tell": 1}, "mean_difference": -0.000333, "mean_absolute_difference_as_percent_of_the_mean_size": 10.6, "mean_absolute_difference_in_changes_between_members_as_percent_of_their_mean_size": 14.3}, "LDA against r²SCAN+rVV10": {"on_each_member's_sign": {"agree": 1, "disagree": 0, "too_close_to_tell": 2}, "on_each_pair's_order": {"agree": 2, "disagree": 0, "too_close_to_tell": 1}, "mean_difference": -0.005, "mean_absolute_difference_as_percent_of_the_mean_size": 22.7, "mean_absolute_difference_in_changes_between_members_as_percent_of_their_mean_size": 4.8}, "HSE06 against r²SCAN+rVV10": {"on_each_member's_sign": {"agree": 2, "disagree": 0, "too_close_to_tell": 1}, "on_each_pair's_order": {"agree": 2, "disagree": 0, "too_close_to_tell": 1}, "mean_difference": 0.006, "mean_absolute_difference_as_percent_of_the_mean_size": 27.3, "mean_absolute_difference_in_changes_between_members_as_percent_of_their_mean_size": 31.0}}}, {"quantity": "the highest climb to pass the defect, in the harder direction, less the clean wall's barrier, in eV", "methods_and_checks": ["Plane-wave PAW DFT at 0 K in the DFT code. The structures are r²SCAN+rVV10's, and the other methods are single points on those, scaled to their own lattices. These barriers are for a periodic cell, and none has been checked against a measurement. In AlN eight defects' effects on one changed by 100% of their mean size, on average, in a cell of twice the area."], "members": [{"member": "HfO₂", "r²SCAN+rVV10": 0.158, "r²SCAN": 0.164, "PBEsol": 0.148, "LDA": 0.147, "HSE06": 0.161}, {"member": "Hf₀.₅Zr₀.₅O₂ (ordered, in planes that alternate along c)", "r²SCAN+rVV10": 0.153, "r²SCAN": 0.159, "PBEsol": 0.145, "LDA": 0.141, "HSE06": 0.162}, {"member": "ZrO₂", "r²SCAN+rVV10": 0.162, "r²SCAN": 0.169, "PBEsol": 0.153, "LDA": 0.151, "HSE06": 0.173}], "agreement": {"margin": 0.02, "all methods": {"on_each_member's_sign": {"agree": 3, "disagree": 0}, "on_each_pair's_order": {"agree": 0, "disagree": 0, "too_close_to_tell": 3}}, "r²SCAN against r²SCAN+rVV10": {"on_each_member's_sign": {"agree": 3, "disagree": 0}, "on_each_pair's_order": {"agree": 0, "disagree": 0, "too_close_to_tell": 3}, "mean_difference": 0.00633, "mean_absolute_difference_as_percent_of_the_mean_size": 4.0, "mean_absolute_difference_in_changes_between_members_as_percent_of_their_mean_size": null}, "PBEsol against r²SCAN+rVV10": {"on_each_member's_sign": {"agree": 3, "disagree": 0}, "on_each_pair's_order": {"agree": 0, "disagree": 0, "too_close_to_tell": 3}, "mean_difference": -0.009, "mean_absolute_difference_as_percent_of_the_mean_size": 5.7, "mean_absolute_difference_in_changes_between_members_as_percent_of_their_mean_size": null}, "LDA against r²SCAN+rVV10": {"on_each_member's_sign": {"agree": 3, "disagree": 0}, "on_each_pair's_order": {"agree": 0, "disagree": 0, "too_close_to_tell": 3}, "mean_difference": -0.0113, "mean_absolute_difference_as_percent_of_the_mean_size": 7.2, "mean_absolute_difference_in_changes_between_members_as_percent_of_their_mean_size": null}, "HSE06 against r²SCAN+rVV10": {"on_each_member's_sign": {"agree": 3, "disagree": 0}, "on_each_pair's_order": {"agree": 0, "disagree": 0, "too_close_to_tell": 3}, "mean_difference": 0.00767, "mean_absolute_difference_as_percent_of_the_mean_size": 4.9, "mean_absolute_difference_in_changes_between_members_as_percent_of_their_mean_size": null}}}]}